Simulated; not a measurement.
{"property": "segregation of a dopant, solute or vacancy to a planar fault", "host": "Si", "host_structure": "diamond-cubic", "fault": "coherent twin boundary on (1 1 1)", "guest": "Bi on a site of Si, neutral, with its carrier, as in a heavily doped crystal", "series": ["Guests on sites of Si at the coherent twin boundary on (1 1 1) in diamond-cubic Si"], "definition": "A segregation energy is that of the cell with the guest at a site, less that with it at the reference, 8.2 Å from the fault's middle. A negative one means that the fault binds the guest. The record is for this charge alone, which needn't be the stable one. The dopant's carrier stays in the cell, at 1.7×10²⁰ per cm³, so a shallow one stands for a heavily doped crystal, and not for a lone neutral dopant.", "method": "r²SCAN in VASP 6.6.1, with plane waves and PAW, in a fixed periodic cell of 288 sites, in which the faults lie 19 Å apart and the guest 13.3 Å from its images. The learned potential PET-MAD, which knows no charge, relaxed 24 starts, with the guest or its neighbours pushed off each site. r²SCAN relaxed every atom, from each ideal site, shaken and without symmetry. It took the PAW files Si and Bi_d, and our own optimiser moved the atoms. Any Bader charges are critic2's, on VASP's grid, and any moments are within the PAW spheres. The plane waves had a cutoff of 350 eV, with Gaussian smearing of 0.05 eV, and energies are taken to zero width. It was relaxed on 3×3×1 k-points, and its energy is on 5×5×1. Each final structure was run with and without spin, on the coarser mesh, unless it had closed shells and a gap of over 0.4 eV, and the lower state kept. HSE06 and PBEsol repeated the main sites as single points on r²SCAN's structures, at 350 and 350 eV. The structures were scaled by 0.999 for PBEsol, which brings the pure host to that functional's own volume. HSE06 began from r²SCAN's spin, at the one k-point (¼, ¼, ¼) and with a coarser grid for the orbitals, and its energies add r²SCAN's change from those to its own mesh and grid. There is no spin–orbit coupling, and no vibration or temperature. Neighbours are listed out to 2.87 Å, or to 1.22 times the nearest one's distance if that is more. The clean fault's and the perfect crystal's values are from smaller cells, with their own meshes and cutoffs.", "known_errors": "No segregation energy has been checked against a measurement. Wider or longer cells moved ten guests' energies by 0.003 eV (3%) on average, and at most by 0.019. A search with about three times the starts, and harder shakes, changed one of 32 cases drawn at random by over 0.01 eV: an interstitial H, by 0.08. None of those guests had a lone pair. Any checks and tests that are quoted were made in another program, our DFT code, on like cells. On 33 cases in semiconductors, the two programs' segregation energies differed on average by 0.005 eV (2%) in r²SCAN and 0.004 (2%) in HSE06, and at most by 0.04 of 1.5 eV.", "doubts": ["Some of these results are doubtful; see the notes after them."], "segregation_energy_on_the_site_nearest_the_fault's_middle_eV": {"r2SCAN": -0.055, "HSE06": -0.046, "PBEsol": -0.052}, "agreement": "The methods agree on the sign. They span 0.009, or 18% of their mean size.", "lowest_site_near_the_fault": {"height_ang": -1.97, "segregation_energy_eV": {"r2SCAN": -0.056, "HSE06": -0.052, "PBEsol": -0.045}}, "sites": [{"height_ang": -1.19, "segregation_energy_eV": {"r2SCAN": -0.055, "HSE06": -0.046, "PBEsol": -0.052}, "r2SCAN": {"without_the_guest": {"stacking": "hexagonal", "neighbours_ang": "3 Si at 2.356, 1 Si at 2.374"}, "neighbours_ang": "3 Si at 2.627, 1 Si at 2.640", "move_off_the_site_ang": 0.0, "bader_charge_e": -0.2, "segregation_on_the_coarser_mesh_eV": -0.073}}, {"height_ang": -1.97, "segregation_energy_eV": {"r2SCAN": -0.056, "HSE06": -0.052, "PBEsol": -0.045}, "r2SCAN": {"without_the_guest": {"stacking": "cubic", "neighbours_ang": "4 Si at 2.356"}, "neighbours_ang": "4 Si at 2.636", "move_off_the_site_ang": 0.0, "bader_charge_e": -0.2, "segregation_on_the_coarser_mesh_eV": -0.053}}, {"height_ang": -4.33, "segregation_energy_eV": {"r2SCAN": 0.026}, "r2SCAN": {"without_the_guest": {"stacking": "cubic", "neighbours_ang": "4 Si at 2.355"}, "neighbours_ang": "4 Si at 2.624", "move_off_the_site_ang": 0.01, "bader_charge_e": -0.2, "segregation_on_the_coarser_mesh_eV": 0.015}}, {"height_ang": -5.11, "segregation_energy_eV": {"r2SCAN": 0.006}, "r2SCAN": {"without_the_guest": {"stacking": "cubic", "neighbours_ang": "4 Si at 2.355"}, "neighbours_ang": "4 Si at 2.626", "move_off_the_site_ang": 0.0, "bader_charge_e": -0.2, "segregation_on_the_coarser_mesh_eV": 0.002}}, {"height_ang": -7.47, "segregation_energy_eV": {"r2SCAN": 0.004}, "r2SCAN": {"without_the_guest": {"stacking": "cubic", "neighbours_ang": "4 Si at 2.355"}, "neighbours_ang": "4 Si at 2.628", "move_off_the_site_ang": 0.01, "bader_charge_e": -0.2, "segregation_on_the_coarser_mesh_eV": 0.001}}, {"height_ang": 8.25, "role": "the reference", "stands_at_eV": 0.0, "r2SCAN": {"without_the_guest": {"stacking": "cubic", "neighbours_ang": "4 Si at 2.355"}, "neighbours_ang": "4 Si at 2.628", "move_off_the_site_ang": 0.0, "bader_charge_e": -0.2}}], "relaxation_volume_at_the_reference_from_the_cell's_pressure_r2SCAN_ang3": 13.3, "clean_fault_r2SCAN": {"energy_mJ_per_m2": 19.0, "expansion_along_the_normal_ang": 0.017, "volume_for_each_site_ang3": 20.14}, "perfect_crystal_r2SCAN": {"space_group": "Fd-3m (227)", "unstrained_cell_to_which_the_indices_refer": {"a_ang": 5.44, "b_ang": 5.44, "c_ang": 5.44, "alpha": 90.0, "beta": 90.0, "gamma": 90.0}, "bulk_modulus_at_fixed_shape_and_sites_GPa": 98, "unstrained_gap_on_its_own_denser_mesh_eV": 0.78}, "structures_r2SCAN": {"about": "The atoms are those nearest the guest, in Å from it, with z along the fault's normal.", "cell_ang": [[11.54, -6.663, 0.0], [0.0, 13.325, 0.0], [0.0, 0.0, 37.723]], "at_a_height_of_-1.19_ang": ["Bi 0.000 0.000 0.000", "Si 0.000 -2.476 -0.875", "Si 2.145 1.239 -0.875", "Si -2.145 1.239 -0.875", "Si 0.000 0.001 2.640", "Si -1.960 -3.381 0.007", "Si 3.909 -0.006 0.007", "Si 1.961 -3.381 0.007", "Si -3.909 -0.006 0.007", "Si -1.948 3.389 0.007", "Si 1.949 3.389 0.007", "Si 1.947 1.125 -3.203", "Si 0.000 -2.248 -3.203", "Si -1.947 1.125 -3.203", "Si 0.000 -2.266 3.204", "Si 1.963 1.134 3.204", "Si -1.962 1.134 3.204"], "at_the_reference": ["Bi 0.000 0.000 0.000", "Si 2.146 1.239 -0.874", "Si 0.000 -2.478 -0.875", "Si -2.146 1.240 -0.875", "Si 0.000 0.000 2.630", "Si -1.960 -3.379 0.010", "Si 1.960 -3.378 0.010", "Si -3.906 -0.008 0.010", "Si 1.946 3.387 0.010", "Si 3.906 -0.008 0.010", "Si -1.946 3.388 0.010", "Si 0.000 -2.248 -3.200", "Si 1.948 1.125 -3.200", "Si -1.947 1.125 -3.200", "Si -1.962 -1.133 3.192", "Si 1.962 -1.133 3.192", "Si 0.000 2.266 3.192"]}, "notes_on_the_results": {"doubts": ["In HSE06 a structure had a closed gap at its one k-point."]}, "run_times": ["r²SCAN relaxation of the perfect crystal, in VASP (2 atoms): 40 s on 16 vCPUs (AMD EPYC).", "r²SCAN relaxation of a fault, with single points of it and of the perfect crystal, in VASP (24 atoms): 175 s on 32 vCPUs (Intel Xeon).", "a search of a guest's sites and forms on the learned potential PET-MAD (288 atoms): 106 s on 16 vCPUs (Intel Xeon).", "r²SCAN runs of the wide cell without a guest, in VASP, 2 runs (288 atoms): 3,067 to 7,131 s each on 32 vCPUs (AMD EPYC).", "r²SCAN relaxation and single point of a guest at one site, in VASP, 6 runs (288 atoms): 13,132 to 17,922 s each on 32 vCPUs (AMD EPYC, Intel Xeon).", "HSE06 single points on r²SCAN's structures, in VASP, 3 runs (288 atoms): 3,596 to 3,949 s each on 32 vCPUs (AMD EPYC, Intel Xeon).", "PBEsol search for the perfect crystal's volume, in VASP (2 atoms): 10 s on 16 vCPUs (Intel Xeon).", "PBEsol single points on r²SCAN's structures, in VASP, 3 runs (288 atoms): 6,186 to 8,114 s each on 32 vCPUs (AMD EPYC)."]}